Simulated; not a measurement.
{"formula": "Ba3In2OsO9", "space_group": "Immm", "property": "Bader charges", "method": {"name": "r²SCAN, with Bader's analysis of the density", "program": "our DFT code", "known_error": "In our tests on over 100 crystals, our DFT code's and VASP's mean charges of an element differed by 0.01 e in the median, and by about 0.3 e at most, in perchlorates, where our DFT code's match a calculation with all the electrons."}, "notes": ["Sites are numbered by element in the order of the structure's list, and are given only where an element's atoms differ by 0.05 e or more.", "A Bader charge is not an oxidation state: in a salt it's usually smaller, and in an alloy it also counts how the atoms share the space.", "Our own script averages the atoms' charges, and gives any maximum of the density on a bond between two like atoms of a non-metal or metalloid to those atoms.", "Electrons between the atoms, as in an electride, count as an atom's unless the density has a maximum there.", "The values leave out spin–orbit coupling.", "The remaining notes are on the crystal's structure and ground state.", "Without a U, r²SCAN can turn an insulating oxide or halide with moments into a metal.", "The magnetic orders were compared without spin–orbit coupling, which is strong on Os, and can change which is lowest.", "r²SCAN can give a metal moments that are too large, or that the real one lacks, and can choose the wrong order."], "caution": "The crystal's structure or ground state is in some doubt; see the notes after the results.", "values": {"mean_charges_e": {"Ba": 1.59, "In": 1.98, "Os": 2.53, "O": -1.25}, "charges_of_unlike_sites_e": {"O1": -1.36, "O2": -1.18, "O3": -1.38, "O4": -1.21, "O5": -1.19}, "mean_basin_volumes_Å3": {"Ba": 22.3, "In": 11.0, "Os": 9.9, "O": 13.0}}, "structure": {"cell": {"a": 5.887, "b": 8.304, "c": 17.664}, "sites": [["Ba", "4g", 0, 0.2379, 0], ["Ba", "8l", 0, 0.2561, 0.3379], ["In", "2b", 0, 0.5, 0.5], ["In", "2c", 0.5, 0.5, 0], ["In", "4i", 0, 0, 0.1691], ["Os", "4j", 0.5, 0, 0.3321], ["O", "4h", 0, 0.2419, 0.5], ["O", "8l", 0, 0.2695, 0.1702], ["O", "8m", 0.2498, 0, 0.087], ["O", "8m", 0.2617, 0, 0.2556], ["O", "8m", 0.2684, 0, 0.4087]], "relaxed_in": "r²SCAN", "starting_structure": "a guess, made by putting other elements into another crystal's structure, and relaxing or resizing it with learned potentials"}, "ground_state": {"method": "r²SCAN", "program": "our DFT code", "energy_above_hull_meV_per_atom": 0, "magnetic_order": "ferromagnetic", "kind_of_order_is_decided_in_this_method": false}, "notes_on_the_results": {"notes": ["The remaining notes are on the crystal's structure and ground state.", "The magnetic order is undecided, since the lowest states are too close to rank with confidence.", "The gap depends on the order: in r²SCAN and on the same k-points, another state, with opposed spins and no net moment, has a gap of 0.21 eV.", "The ground state's Fermi level lies about 0.3 eV below a gap of about 0.5 eV, with 2 holes between them for every 30 atoms.", "Spin–orbit coupling takes the ground state's density of states at the Fermi level from 0.34 to 0.17 per eV per atom."]}, "run_times": {"this_property": ["Our DFT code, r²SCAN single point with Bader charges (30 atoms, 240 k-points, spin-polarised): 2.2 min on 16 vCPUs (Intel Xeon)."]}}